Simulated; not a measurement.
{"series": "On fluorides and fluorinated surfaces, a metal atom takes 2 PEt₃", "what_changes": "the surface", "about": "These values are gathered from the members' own records, and the series may have further members that aren't given here. A pair of members is compared in the methods that have both. The methods disagree on it if two put it in opposite orders, each by more than any stated margin, and it's otherwise too close to tell if one is within that margin. Signs are counted likewise. A percentage is null where the mean size is within the margin. Agreement between methods doesn't show that they're right.", "quantities": [{"quantity": "the energy to take up the last ligand, in eV", "methods_and_checks": ["A model of a step in thermal atomic layer etching. Materials and reagents are varied systematically, so this pair needn't be a known or workable etch. Each value is the energy of its equation's right side less the left, so a large positive one is a very unfavourable step. What isn't in square brackets is a gas. Each gas is the one written molecule, though some would condense or form dimers, as those of Al and Ga do strongly. Plane-wave PAW DFT, with no zero-point terms. Learned potentials proposed the structures, r²SCAN+rVV10 converged them, and any other method is a single point on those. RPBE has no dispersion term, so can put a state that dispersion binds, as it does a large adsorbed molecule, far too high. This sort of step hasn't been checked against measurements on surfaces. With two or more ligands on the atom, one search alone can miss a far lower form. "], "members": [{"member": "BaF₂(111)", "note": "One of its states wasn't found as a sound minimum, though it may have one."}, {"member": "GaF₃(01-12) at its fivefold site", "note": "One of its states wasn't found as a sound minimum, though it may have one."}, {"member": "HfF₄(100)", "note": "One of its states wasn't found as a sound minimum, though it may have one."}, {"member": "InF₃(01-12)", "note": "[In with 1 PEt₃] + PEt₃ → [In with 2 PEt₃]. With 2 PEt₃, the In atom has moved 2.2 Å from its site, and is already partly removed. PEt₃ is triethylphosphine. By a learned potential, the surface with 2 PEt₃ on its In atom is metastable by about 0.7 eV. Its own record lists a doubt.", "r²SCAN+rVV10": -0.58, "HSE06-D3(BJ)": -0.73, "rev-vdW-DF2": -0.6, "RPBE": 0.25, "ωB97M-V": -0.57}, {"member": "LaF₃(0001)", "note": "One of its states wasn't found as a sound minimum, though it may have one."}, {"member": "LiF(100)", "note": "One of its states wasn't found as a sound minimum, though it may have one."}, {"member": "MgF₂(110)", "note": "One of its states wasn't found as a sound minimum, though it may have one."}, {"member": "ScF₃(100) at its fivefold site", "note": "[Sc with 1 PEt₃] + PEt₃ → [Sc with 2 PEt₃]. With 2 PEt₃, the Sc atom has moved 2.9 Å from its site. In r²SCAN+rVV10 the last PEt₃'s uptake costs energy. Only forms that hold it on this Sc atom were counted, so that state may be a forced one, whose energy includes the cost of opening the site, or a lower form was missed. PEt₃ is triethylphosphine. By a learned potential, the surface with 2 PEt₃ on its Sc atom is metastable by about 2.3 eV. Its own record lists a doubt.", "r²SCAN+rVV10": 0.29, "HSE06-D3(BJ)": 0.8, "rev-vdW-DF2": 0.73, "RPBE": 2.79, "ωB97M-V": 0.43}, {"member": "SnF₄(001)", "note": "[Sn with 1 PEt₃] + PEt₃ → [Sn with 2 PEt₃]. With 2 PEt₃, the Sn atom has moved 3.2 Å from its site, and is already partly removed. PEt₃ is triethylphosphine. By a learned potential, the surface with 2 PEt₃ on its Sn atom is metastable by about 2.4 eV.", "r²SCAN+rVV10": 0.0, "HSE06-D3(BJ)": -0.28, "rev-vdW-DF2": -0.15, "ωB97M-V": 0.02}, {"member": "SrF₂(111)", "note": "One of its states wasn't found as a sound minimum, though it may have one."}, {"member": "ZnF₂(110)", "note": "One of its states wasn't found as a sound minimum, though it may have one."}, {"member": "fluorinated bixbyite In₂O₃(111), with 3.4 F per nm²", "note": "One of its states wasn't found as a sound minimum, though it may have one."}, {"member": "fluorinated monoclinic HfO₂(-111), with 18.3 F per nm²", "note": "[Hf with 1 PEt₃] + PEt₃ → [Hf with 2 PEt₃]. It starts from a rebuilt surface, 1.19 eV below the prepared one in r²SCAN+rVV10, in which the Hf atom has already come out onto the surface, 6.3 Å from its site, and has 6 F as neighbours. An O and an F have also traded sites 8 Å from that atom, which gives 0.2 eV of that gain. With 1 PEt₃, 1 of the surface's own O has changed site. That state's energy includes this, on which the methods can differ much. With 2 PEt₃, 1 of the surface's own O has changed site. That state's energy includes this, on which the methods can differ much. PEt₃ is triethylphosphine. The whole face can rebuild to a lower form. Its own record lists a doubt.", "r²SCAN+rVV10": -1.59, "HSE06-D3(BJ)": -1.72, "rev-vdW-DF2": -1.42, "RPBE": -0.1, "ωB97M-V": -1.59}, {"member": "fluorinated monoclinic ZrO₂(-111), with 18.0 F per nm²", "note": "[Zr with 1 PEt₃] + PEt₃ → [Zr with 2 PEt₃]. It starts from a rebuilt surface, 0.85 eV below the prepared one in r²SCAN+rVV10, in which the Zr atom has already come out onto the surface, 6.4 Å from its site, and has 6 F as neighbours. An O and an F have also traded sites 8 Å from that atom, which gives 0.2 eV of that gain. With 1 PEt₃, 1 of the surface's own O has changed site. That state's energy includes this, on which the methods can differ much. With 2 PEt₃, 1 of the surface's own O has changed site. That state's energy includes this, on which the methods can differ much. PEt₃ is triethylphosphine. By a learned potential, the surface with 1 PEt₃ on its Zr atom is metastable by about 0.3 eV. The whole face can rebuild to a lower form. Its own record lists a doubt.", "r²SCAN+rVV10": -1.61, "HSE06-D3(BJ)": -1.74, "rev-vdW-DF2": -1.44, "RPBE": -0.15, "ωB97M-V": -1.58}, {"member": "fluorinated rutile SnO₂(110), with 9.3 F per nm²", "note": "One of its states wasn't found as a sound minimum, though it may have one."}, {"member": "fluorinated wurtzite ZnO(10-10), with 11.9 F per nm²", "note": "[Zn with 1 PEt₃] + PEt₃ → [Zn with 2 PEt₃]. With 1 PEt₃, 1 of the surface's own O has changed site. That state's energy includes this, on which the methods can differ much. With 1 PEt₃, the Zn atom has moved 4.7 Å from its site, and is already partly removed. With 2 PEt₃, 1 of the surface's own O has changed site. That state's energy includes this, on which the methods can differ much. With 2 PEt₃, the Zn atom has moved 4.2 Å from its site, and is already partly removed. PEt₃ is triethylphosphine. By a learned potential, the surface with 2 PEt₃ on its Zn atom is metastable by about 0.4 eV. The whole face can rebuild to a lower form. Its own record lists a doubt.", "r²SCAN+rVV10": -1.36, "HSE06-D3(BJ)": -1.38, "rev-vdW-DF2": -1.19, "RPBE": 0.22, "ωB97M-V": -1.29}, {"member": "fluorinated α-Al₂O₃(0001), with 10.2 F per nm²", "note": "One of its states wasn't found as a sound minimum, though it may have one."}, {"member": "fluorinated α-Al₂O₃(0001), with 15.3 F per nm²", "note": "One of its states wasn't found as a sound minimum, though it may have one."}, {"member": "fluorinated β-Ga₂O₃(010), with 11.6 F per nm²", "note": "One of its states wasn't found as a sound minimum, though it may have one."}, {"member": "α-AlF₃(01-12) at its fivefold site", "note": "One of its states wasn't found as a sound minimum, though it may have one."}, {"member": "α-AlF₃(01-12) at its sixfold site", "note": "One of its states wasn't found as a sound minimum, though it may have one."}, {"member": "α-AlF₃(01-12) with one added AlF₃ unit", "note": "[Al with 1 PEt₃] + PEt₃ → [Al with 2 PEt₃]. PEt₃ is triethylphosphine. By a learned potential, the surface with 2 PEt₃ on its Al atom is metastable by about 0.5 eV.", "r²SCAN+rVV10": -1.45, "HSE06-D3(BJ)": -1.46, "rev-vdW-DF2": -1.26, "RPBE": -0.13, "ωB97M-V": -1.39}, {"member": "β-ZrF₄(100)", "note": "One of its states wasn't found as a sound minimum, though it may have one."}, {"member": "β-ZrF₄(100) with one added ZrF₄ unit", "note": "[Zr with 1 PEt₃] + PEt₃ → [Zr with 2 PEt₃]. It starts from a rebuilt surface, 0.06 eV below the prepared one in r²SCAN+rVV10, in which the Zr atom has 6 F as neighbours. HSE06-D3(BJ), rev-vdW-DF2 and above all RPBE put the prepared surface below the rebuilt one, which shifts their values wherever only one side is rebuilt. With 1 PEt₃, 1 of the surface's own F has gone to a new site, and that state's energy includes this, on which the methods can differ much. With 2 PEt₃, 1 of the surface's own F has gone to a new site, and that state's energy includes this, on which the methods can differ much. PEt₃ is triethylphosphine. By a learned potential, the surface with 1 PEt₃ on its Zr atom is metastable by about 0.7 eV. Its own record lists a doubt.", "r²SCAN+rVV10": -1.21, "HSE06-D3(BJ)": -1.33, "rev-vdW-DF2": -1.24, "ωB97M-V": -1.22}]}, {"quantity": "the energy for the atom to leave with its ligands, in eV", "methods_and_checks": ["A model of a step in thermal atomic layer etching. Materials and reagents are varied systematically, so this pair needn't be a known or workable etch. Each value is the energy of its equation's right side less the left, so a large positive one is a very unfavourable step. What isn't in square brackets is a gas. Each gas is the one written molecule, though some would condense or form dimers, as those of Al and Ga do strongly. Plane-wave PAW DFT, with no zero-point terms. Learned potentials proposed the structures, r²SCAN+rVV10 converged them, and any other method is a single point on those. RPBE has no dispersion term, so can put a state that dispersion binds, as it does a large adsorbed molecule, far too high. This sort of step hasn't been checked against measurements on surfaces. With two or more ligands on the atom, one search alone can miss a far lower form. "], "members": [{"member": "BaF₂(111)", "note": "One of its states wasn't found as a sound minimum, though it may have one."}, {"member": "GaF₃(01-12) at its fivefold site", "note": "One of its states wasn't found as a sound minimum, though it may have one."}, {"member": "HfF₄(100)", "note": "One of its states wasn't found as a sound minimum, though it may have one."}, {"member": "InF₃(01-12)", "note": "[In with 2 PEt₃] → [vacancy] + InF₃(PEt₃)₂. With 2 PEt₃, the In atom has moved 2.2 Å from its site, and is already partly removed. By a learned potential, the surface with 2 PEt₃ on its In atom is metastable by about 0.7 eV. Its own record lists a doubt.", "r²SCAN+rVV10": 3.98, "HSE06-D3(BJ)": 3.82, "rev-vdW-DF2": 3.22, "RPBE": 0.66, "ωB97M-V": 3.9}, {"member": "LaF₃(0001)", "note": "One of its states wasn't found as a sound minimum, though it may have one."}, {"member": "LiF(100)", "note": "One of its states wasn't found as a sound minimum, though it may have one."}, {"member": "MgF₂(110)", "note": "One of its states wasn't found as a sound minimum, though it may have one."}, {"member": "ScF₃(100) at its fivefold site", "note": "[Sc with 2 PEt₃] → [vacancy] + ScF₃(PEt₃)₂. With 2 PEt₃, the Sc atom has moved 2.9 Å from its site. In r²SCAN+rVV10 the last PEt₃'s uptake costs energy. Only forms that hold it on this Sc atom were counted, so that state may be a forced one, whose energy includes the cost of opening the site, or a lower form was missed. By a learned potential, the surface with 2 PEt₃ on its Sc atom is metastable by about 2.3 eV. In r²SCAN+rVV10 the vacancy can heal by 0.5 eV. Its own record lists a doubt.", "r²SCAN+rVV10": 4.21, "HSE06-D3(BJ)": 4.23, "rev-vdW-DF2": 3.44, "RPBE": 0.65, "ωB97M-V": 4.18}, {"member": "SnF₄(001)", "note": "[Sn with 2 PEt₃] → [vacancy] + SnF₄(PEt₃)₂. With 2 PEt₃, the Sn atom has moved 3.2 Å from its site, and is already partly removed. By a learned potential, the surface with 2 PEt₃ on its Sn atom is metastable by about 2.4 eV.", "r²SCAN+rVV10": 4.36, "HSE06-D3(BJ)": 4.1, "rev-vdW-DF2": 3.56, "RPBE": 1.08, "ωB97M-V": 4.23}, {"member": "SrF₂(111)", "note": "One of its states wasn't found as a sound minimum, though it may have one."}, {"member": "ZnF₂(110)", "note": "One of its states wasn't found as a sound minimum, though it may have one."}, {"member": "fluorinated bixbyite In₂O₃(111), with 3.4 F per nm²", "note": "One of its states wasn't found as a sound minimum, though it may have one."}, {"member": "fluorinated monoclinic HfO₂(-111), with 18.3 F per nm²", "note": "[Hf with 2 PEt₃] → [vacancy] + HfF₄(PEt₃)₂. It starts from a rebuilt surface, 1.19 eV below the prepared one in r²SCAN+rVV10, in which the Hf atom has already come out onto the surface, 6.3 Å from its site, and has 6 F as neighbours. An O and an F have also traded sites 8 Å from that atom, which gives 0.2 eV of that gain. With 2 PEt₃, 1 of the surface's own O has changed site. That state's energy includes this, on which the methods can differ much. The whole face can rebuild to a lower form. Its own record lists a doubt.", "r²SCAN+rVV10": 4.31, "HSE06-D3(BJ)": 4.27, "rev-vdW-DF2": 3.41, "ωB97M-V": 4.42}, {"member": "fluorinated monoclinic ZrO₂(-111), with 18.0 F per nm²", "note": "[Zr with 2 PEt₃] → [vacancy] + ZrF₄(PEt₃)₂. It starts from a rebuilt surface, 0.85 eV below the prepared one in r²SCAN+rVV10, in which the Zr atom has already come out onto the surface, 6.4 Å from its site, and has 6 F as neighbours. An O and an F have also traded sites 8 Å from that atom, which gives 0.2 eV of that gain. With 2 PEt₃, 1 of the surface's own O has changed site. That state's energy includes this, on which the methods can differ much. The whole face can rebuild to a lower form. Its own record lists a doubt.", "r²SCAN+rVV10": 4.18, "HSE06-D3(BJ)": 4.25, "rev-vdW-DF2": 3.37, "RPBE": 0.36, "ωB97M-V": 4.3}, {"member": "fluorinated rutile SnO₂(110), with 9.3 F per nm²", "note": "One of its states wasn't found as a sound minimum, though it may have one."}, {"member": "fluorinated wurtzite ZnO(10-10), with 11.9 F per nm²", "note": "[Zn with 2 PEt₃] → [vacancy] + ZnF₂(PEt₃)₂. With 2 PEt₃, 1 of the surface's own O has changed site. That state's energy includes this, on which the methods can differ much. With 2 PEt₃, the Zn atom has moved 4.2 Å from its site, and is already partly removed. Around the vacancy, 1 of the surface's own O has changed site. That state's energy includes this, on which the methods can differ much. By a learned potential, the surface with 2 PEt₃ on its Zn atom is metastable by about 0.4 eV. The whole face can rebuild to a lower form. Its own record lists a doubt.", "r²SCAN+rVV10": 4.05, "HSE06-D3(BJ)": 3.75, "rev-vdW-DF2": 3.23, "RPBE": 0.52, "ωB97M-V": 4.01}, {"member": "fluorinated α-Al₂O₃(0001), with 10.2 F per nm²", "note": "One of its states wasn't found as a sound minimum, though it may have one."}, {"member": "fluorinated α-Al₂O₃(0001), with 15.3 F per nm²", "note": "[Al with 2 PEt₃] → [vacancy] + AlF₃(PEt₃)₂. With 2 PEt₃, the Al atom has moved 1.8 Å from its site, and is already partly removed. By a learned potential, the surface with 2 PEt₃ on its Al atom is metastable by about 0.9 eV. Its own record lists a doubt.", "r²SCAN+rVV10": 2.9, "HSE06-D3(BJ)": 2.85, "rev-vdW-DF2": 2.31, "RPBE": -0.6, "ωB97M-V": 2.96}, {"member": "fluorinated β-Ga₂O₃(010), with 11.6 F per nm²", "note": "One of its states wasn't found as a sound minimum, though it may have one."}, {"member": "α-AlF₃(01-12) at its fivefold site", "note": "One of its states wasn't found as a sound minimum, though it may have one."}, {"member": "α-AlF₃(01-12) at its sixfold site", "note": "One of its states wasn't found as a sound minimum, though it may have one."}, {"member": "α-AlF₃(01-12) with one added AlF₃ unit", "note": "[Al with 2 PEt₃] → [vacancy] + AlF₃(PEt₃)₂. By a learned potential, the surface with 2 PEt₃ on its Al atom is metastable by about 0.5 eV.", "r²SCAN+rVV10": 3.87, "HSE06-D3(BJ)": 3.66, "rev-vdW-DF2": 3.29, "RPBE": 1.11, "ωB97M-V": 3.74}, {"member": "β-ZrF₄(100)", "note": "One of its states wasn't found as a sound minimum, though it may have one."}, {"member": "β-ZrF₄(100) with one added ZrF₄ unit", "note": "[Zr with 2 PEt₃] → [vacancy] + ZrF₄(PEt₃)₂. It starts from a rebuilt surface, 0.06 eV below the prepared one in r²SCAN+rVV10, in which the Zr atom has 6 F as neighbours. HSE06-D3(BJ), rev-vdW-DF2 and above all RPBE put the prepared surface below the rebuilt one, which shifts their values wherever only one side is rebuilt. With 2 PEt₃, 1 of the surface's own F has gone to a new site, and that state's energy includes this, on which the methods can differ much. By a learned potential, the surface with 2 PEt₃ on its Zr atom is metastable by about 0.6 eV. Its own record lists a doubt.", "r²SCAN+rVV10": 3.03, "HSE06-D3(BJ)": 2.81, "rev-vdW-DF2": 2.3, "RPBE": -0.17, "ωB97M-V": 3.01}]}, {"quantity": "the energy of the whole removal from this site, in eV", "methods_and_checks": ["A model of a step in thermal atomic layer etching. Materials and reagents are varied systematically, so this pair needn't be a known or workable etch. Each value is the energy of its equation's right side less the left, so a large positive one is a very unfavourable step. What isn't in square brackets is a gas. Each gas is the one written molecule, though some would condense or form dimers, as those of Al and Ga do strongly. Plane-wave PAW DFT, with no zero-point terms. Learned potentials proposed the structures, r²SCAN+rVV10 converged them, and any other method is a single point on those. RPBE has no dispersion term, so can put a state that dispersion binds, as it does a large adsorbed molecule, far too high. This sort of step hasn't been checked against measurements on surfaces. With two or more ligands on the atom, one search alone can miss a far lower form. "], "members": [{"member": "BaF₂(111)", "note": "[surface] + 2 PEt₃ → [vacancy] + BaF₂(PEt₃)₂.", "r²SCAN+rVV10": 4.68, "HSE06-D3(BJ)": 4.49, "rev-vdW-DF2": 4.32, "RPBE": 3.81, "ωB97M-V": 4.88}, {"member": "GaF₃(01-12) at its fivefold site", "note": "[surface] + 2 PEt₃ → [vacancy] + GaF₃(PEt₃)₂. In r²SCAN+rVV10 the vacancy can heal by 1.1 eV.", "r²SCAN+rVV10": 1.93, "HSE06-D3(BJ)": 1.57, "rev-vdW-DF2": 1.25, "RPBE": 0.6, "ωB97M-V": 1.97}, {"member": "HfF₄(100)", "note": "[surface] + 2 PEt₃ → [vacancy] + HfF₄(PEt₃)₂.", "r²SCAN+rVV10": 1.69, "HSE06-D3(BJ)": 1.31, "rev-vdW-DF2": 1.03, "RPBE": 0.12, "ωB97M-V": 1.79}, {"member": "InF₃(01-12)", "note": "[surface] + 2 PEt₃ → [vacancy] + InF₃(PEt₃)₂. Its own record lists a doubt.", "r²SCAN+rVV10": 1.7, "HSE06-D3(BJ)": 1.38, "rev-vdW-DF2": 1.06, "RPBE": 0.56, "ωB97M-V": 1.74}, {"member": "LaF₃(0001)", "note": "[surface] + 2 PEt₃ → [vacancy] + LaF₃(PEt₃)₂.", "r²SCAN+rVV10": 4.55, "HSE06-D3(BJ)": 4.01, "rev-vdW-DF2": 3.73, "RPBE": 2.21, "ωB97M-V": 4.75}, {"member": "LiF(100)", "note": "[surface] + 2 PEt₃ → [vacancy] + LiF(PEt₃)₂.", "r²SCAN+rVV10": 2.69, "HSE06-D3(BJ)": 2.67, "rev-vdW-DF2": 2.45, "RPBE": 2.3, "ωB97M-V": 2.66}, {"member": "MgF₂(110)", "note": "[surface] + 2 PEt₃ → [vacancy] + MgF₂(PEt₃)₂. In r²SCAN+rVV10 the vacancy can heal by 1.0 eV.", "r²SCAN+rVV10": 4.01, "HSE06-D3(BJ)": 3.7, "rev-vdW-DF2": 3.47, "RPBE": 2.99, "ωB97M-V": 3.91}, {"member": "ScF₃(100) at its fivefold site", "note": "[surface] + 2 PEt₃ → [vacancy] + ScF₃(PEt₃)₂. In r²SCAN+rVV10 the vacancy can heal by 0.5 eV. Its own record lists a doubt.", "r²SCAN+rVV10": 2.63, "HSE06-D3(BJ)": 3.11, "rev-vdW-DF2": 2.61, "RPBE": 3.02, "ωB97M-V": 2.8}, {"member": "SnF₄(001)", "note": "[surface] + 2 PEt₃ → [vacancy] + SnF₄(PEt₃)₂.", "r²SCAN+rVV10": 1.5, "HSE06-D3(BJ)": 1.16, "rev-vdW-DF2": 0.59, "RPBE": -0.23, "ωB97M-V": 1.52}, {"member": "SrF₂(111)", "note": "[surface] + 2 PEt₃ → [vacancy] + SrF₂(PEt₃)₂.", "r²SCAN+rVV10": 5.2, "HSE06-D3(BJ)": 4.99, "rev-vdW-DF2": 4.78, "RPBE": 4.24, "ωB97M-V": 5.31}, {"member": "ZnF₂(110)", "note": "[surface] + 2 PEt₃ → [vacancy] + ZnF₂(PEt₃)₂. In r²SCAN+rVV10 the vacancy can heal by 0.7 eV.", "r²SCAN+rVV10": 1.63, "HSE06-D3(BJ)": 1.32, "rev-vdW-DF2": 1.08, "RPBE": 0.62, "ωB97M-V": 1.7}, {"member": "fluorinated bixbyite In₂O₃(111), with 3.4 F per nm²", "note": "[surface] + 2 PEt₃ → [vacancy] + InF₃(PEt₃)₂.", "r²SCAN+rVV10": 3.5, "HSE06-D3(BJ)": 3.14, "rev-vdW-DF2": 2.75, "RPBE": 1.95, "ωB97M-V": 3.74}, {"member": "fluorinated monoclinic HfO₂(-111), with 18.3 F per nm²", "note": "[surface] + 2 PEt₃ → [vacancy] + HfF₄(PEt₃)₂. It starts from a rebuilt surface, 1.19 eV below the prepared one in r²SCAN+rVV10, in which the Hf atom has already come out onto the surface, 6.3 Å from its site, and has 6 F as neighbours. An O and an F have also traded sites 8 Å from that atom, which gives 0.2 eV of that gain. The whole face can rebuild to a lower form. Its own record lists a doubt.", "r²SCAN+rVV10": 0.82, "HSE06-D3(BJ)": 0.67, "rev-vdW-DF2": 0.53, "RPBE": 0.34, "ωB97M-V": 0.97}, {"member": "fluorinated monoclinic ZrO₂(-111), with 18.0 F per nm²", "note": "[surface] + 2 PEt₃ → [vacancy] + ZrF₄(PEt₃)₂. It starts from a rebuilt surface, 0.85 eV below the prepared one in r²SCAN+rVV10, in which the Zr atom has already come out onto the surface, 6.4 Å from its site, and has 6 F as neighbours. An O and an F have also traded sites 8 Å from that atom, which gives 0.2 eV of that gain. The whole face can rebuild to a lower form. Its own record lists a doubt.", "r²SCAN+rVV10": 0.8, "HSE06-D3(BJ)": 0.63, "RPBE": 0.28, "ωB97M-V": 0.91}, {"member": "fluorinated rutile SnO₂(110), with 9.3 F per nm²", "note": "[surface] + 2 PEt₃ → [vacancy] + SnF₄(PEt₃)₂. Its own record lists a doubt.", "r²SCAN+rVV10": 2.9, "HSE06-D3(BJ)": 2.85, "rev-vdW-DF2": 2.01, "RPBE": 0.97, "ωB97M-V": 3.21}, {"member": "fluorinated wurtzite ZnO(10-10), with 11.9 F per nm²", "note": "[surface] + 2 PEt₃ → [vacancy] + ZnF₂(PEt₃)₂. Around the vacancy, 1 of the surface's own O has changed site. That state's energy includes this, on which the methods can differ much. The whole face can rebuild to a lower form. Its own record lists a doubt.", "r²SCAN+rVV10": 0.36, "HSE06-D3(BJ)": 0.32, "rev-vdW-DF2": 0.2, "RPBE": 0.21, "ωB97M-V": 0.53}, {"member": "fluorinated α-Al₂O₃(0001), with 10.2 F per nm²", "note": "[surface] + 2 PEt₃ → [vacancy] + AlF₃(PEt₃)₂. It starts from a rebuilt surface, 0.97 eV below the prepared one in r²SCAN+rVV10, in which the Al atom has moved 5.5 Å and has 3 F and 3 O as neighbours. Its own record lists a doubt.", "r²SCAN+rVV10": 1.98, "HSE06-D3(BJ)": 1.86, "rev-vdW-DF2": 1.71, "RPBE": 1.32, "ωB97M-V": 2.03}, {"member": "fluorinated α-Al₂O₃(0001), with 15.3 F per nm²", "note": "[surface] + 2 PEt₃ → [vacancy] + AlF₃(PEt₃)₂. Its own record lists a doubt.", "r²SCAN+rVV10": 2.38, "HSE06-D3(BJ)": 2.18, "rev-vdW-DF2": 1.83, "RPBE": 0.9, "ωB97M-V": 2.4}, {"member": "fluorinated β-Ga₂O₃(010), with 11.6 F per nm²", "note": "[surface] + 2 PEt₃ → [vacancy] + GaF₃(PEt₃)₂. In r²SCAN+rVV10 the vacancy can heal by 1.2 eV. The whole face can rebuild to a lower form.", "r²SCAN+rVV10": 2.15, "HSE06-D3(BJ)": 1.69, "rev-vdW-DF2": 1.5, "RPBE": 0.53, "ωB97M-V": 2.33}, {"member": "α-AlF₃(01-12) at its fivefold site", "note": "[surface] + 2 PEt₃ → [vacancy] + AlF₃(PEt₃)₂. In r²SCAN+rVV10 the vacancy can heal by 0.7 eV.", "r²SCAN+rVV10": 3.22, "HSE06-D3(BJ)": 2.81, "rev-vdW-DF2": 2.58, "RPBE": 1.69, "ωB97M-V": 3.19}, {"member": "α-AlF₃(01-12) at its sixfold site", "note": "[surface] + 2 PEt₃ → [vacancy] + AlF₃(PEt₃)₂. In r²SCAN+rVV10 the vacancy can heal by 0.8 eV.", "r²SCAN+rVV10": 3.29, "HSE06-D3(BJ)": 2.88, "rev-vdW-DF2": 2.63, "RPBE": 1.77, "ωB97M-V": 3.25}, {"member": "α-AlF₃(01-12) with one added AlF₃ unit", "note": "[surface] + 2 PEt₃ → [vacancy] + AlF₃(PEt₃)₂.", "r²SCAN+rVV10": 1.04, "HSE06-D3(BJ)": 0.77, "rev-vdW-DF2": 0.67, "RPBE": 0.27, "ωB97M-V": 1.04}, {"member": "β-ZrF₄(100)", "note": "[surface] + 2 PEt₃ → [vacancy] + ZrF₄(PEt₃)₂.", "r²SCAN+rVV10": 1.59, "HSE06-D3(BJ)": 1.26, "rev-vdW-DF2": 0.98, "RPBE": 0.04, "ωB97M-V": 1.7}, {"member": "β-ZrF₄(100) with one added ZrF₄ unit", "note": "[surface] + 2 PEt₃ → [vacancy] + ZrF₄(PEt₃)₂. It starts from a rebuilt surface, 0.06 eV below the prepared one in r²SCAN+rVV10, in which the Zr atom has 6 F as neighbours. HSE06-D3(BJ), rev-vdW-DF2 and above all RPBE put the prepared surface below the rebuilt one, which shifts their values wherever only one side is rebuilt. Its own record lists a doubt.", "r²SCAN+rVV10": 0.24, "HSE06-D3(BJ)": -0.3, "ωB97M-V": 0.32}]}, {"quantity": "the energy of the whole removal from the bulk crystal, in eV", "methods_and_checks": ["A model of a step in thermal atomic layer etching. Materials and reagents are varied systematically, so this pair needn't be a known or workable etch. Each value is the energy of its equation's right side less the left, so a large positive one is a very unfavourable step. What isn't in square brackets is a gas. Each gas is the one written molecule, though some would condense or form dimers, as those of Al and Ga do strongly. Plane-wave PAW DFT, with no zero-point terms. Learned potentials proposed the structures, r²SCAN+rVV10 converged them, and any other method is a single point on those. RPBE has no dispersion term, so can put a state that dispersion binds, as it does a large adsorbed molecule, far too high. This sort of step hasn't been checked against measurements on surfaces. With two or more ligands on the atom, one search alone can miss a far lower form. "], "members": [{"member": "BaF₂(111)", "note": "[Ba's share of the crystal] + 2 PEt₃ → BaF₂(PEt₃)₂. It doesn't depend on the face.", "r²SCAN+rVV10": 2.74, "HSE06-D3(BJ)": 2.64, "rev-vdW-DF2": 2.51, "RPBE": 2.3, "ωB97M-V": 2.83}, {"member": "GaF₃(01-12) at its fivefold site", "note": "[Ga's share of the crystal] + 2 PEt₃ → GaF₃(PEt₃)₂. It doesn't depend on the face.", "r²SCAN+rVV10": 0.1, "HSE06-D3(BJ)": -0.13, "rev-vdW-DF2": -0.27, "RPBE": -0.54, "ωB97M-V": 0.18}, {"member": "HfF₄(100)", "note": "[Hf's share of the crystal] + 2 PEt₃ → HfF₄(PEt₃)₂. It doesn't depend on the face.", "r²SCAN+rVV10": 0.77, "HSE06-D3(BJ)": 0.46, "rev-vdW-DF2": 0.32, "RPBE": -0.2, "ωB97M-V": 0.87}, {"member": "InF₃(01-12)", "note": "[In's share of the crystal] + 2 PEt₃ → InF₃(PEt₃)₂. It doesn't depend on the face. Its own record lists a doubt.", "HSE06-D3(BJ)": 0.3, "rev-vdW-DF2": 0.15, "RPBE": 0.02, "ωB97M-V": 0.57}, {"member": "LaF₃(0001)", "note": "[La's share of the crystal] + 2 PEt₃ → LaF₃(PEt₃)₂. It doesn't depend on the face.", "r²SCAN+rVV10": 2.81, "HSE06-D3(BJ)": 2.54, "rev-vdW-DF2": 2.34, "RPBE": 1.55, "ωB97M-V": 2.98}, {"member": "LiF(100)", "note": "[Li's share of the crystal] + 2 PEt₃ → LiF(PEt₃)₂. It doesn't depend on the face.", "r²SCAN+rVV10": 1.53, "HSE06-D3(BJ)": 1.57, "rev-vdW-DF2": 1.39, "RPBE": 1.39, "ωB97M-V": 1.52}, {"member": "MgF₂(110)", "note": "[Mg's share of the crystal] + 2 PEt₃ → MgF₂(PEt₃)₂. It doesn't depend on the face.", "r²SCAN+rVV10": 2.17, "HSE06-D3(BJ)": 1.98, "rev-vdW-DF2": 1.87, "RPBE": 1.66, "ωB97M-V": 2.14}, {"member": "ScF₃(100) at its fivefold site", "note": "[Sc's share of the crystal] + 2 PEt₃ → ScF₃(PEt₃)₂. It doesn't depend on the face. Its own record lists a doubt.", "r²SCAN+rVV10": 1.36, "HSE06-D3(BJ)": 1.28, "rev-vdW-DF2": 1.1, "RPBE": 0.93, "ωB97M-V": 1.49}, {"member": "SnF₄(001)", "note": "[Sn's share of the crystal] + 2 PEt₃ → SnF₄(PEt₃)₂. It doesn't depend on the face.", "r²SCAN+rVV10": -0.93, "HSE06-D3(BJ)": -1.14, "rev-vdW-DF2": -1.22, "RPBE": -1.4, "ωB97M-V": -0.82}, {"member": "SrF₂(111)", "note": "[Sr's share of the crystal] + 2 PEt₃ → SrF₂(PEt₃)₂. It doesn't depend on the face.", "r²SCAN+rVV10": 3.04, "HSE06-D3(BJ)": 2.92, "rev-vdW-DF2": 2.76, "RPBE": 2.48, "ωB97M-V": 3.07}, {"member": "ZnF₂(110)", "note": "[Zn's share of the crystal] + 2 PEt₃ → ZnF₂(PEt₃)₂. It doesn't depend on the face.", "r²SCAN+rVV10": 0.45, "HSE06-D3(BJ)": 0.31, "rev-vdW-DF2": 0.15, "RPBE": 0.07, "ωB97M-V": 0.57}, {"member": "α-AlF₃(01-12) at its fivefold site", "note": "[Al's share of the crystal] + 2 PEt₃ → AlF₃(PEt₃)₂. It doesn't depend on the face.", "r²SCAN+rVV10": 0.96, "HSE06-D3(BJ)": 0.71, "rev-vdW-DF2": 0.65, "RPBE": 0.27, "ωB97M-V": 0.98}, {"member": "α-AlF₃(01-12) at its sixfold site", "note": "[Al's share of the crystal] + 2 PEt₃ → AlF₃(PEt₃)₂. It doesn't depend on the face.", "r²SCAN+rVV10": 0.96, "HSE06-D3(BJ)": 0.71, "rev-vdW-DF2": 0.65, "RPBE": 0.27, "ωB97M-V": 0.98}, {"member": "α-AlF₃(01-12) with one added AlF₃ unit", "note": "[Al's share of the crystal] + 2 PEt₃ → AlF₃(PEt₃)₂. It doesn't depend on the face.", "r²SCAN+rVV10": 0.96, "HSE06-D3(BJ)": 0.71, "rev-vdW-DF2": 0.65, "RPBE": 0.27, "ωB97M-V": 0.98}, {"member": "β-ZrF₄(100)", "note": "[Zr's share of the crystal] + 2 PEt₃ → ZrF₄(PEt₃)₂. It doesn't depend on the face.", "r²SCAN+rVV10": 0.73, "HSE06-D3(BJ)": 0.45, "rev-vdW-DF2": 0.3, "RPBE": -0.23, "ωB97M-V": 0.83}, {"member": "β-ZrF₄(100) with one added ZrF₄ unit", "note": "[Zr's share of the crystal] + 2 PEt₃ → ZrF₄(PEt₃)₂. It doesn't depend on the face. Its own record lists a doubt.", "r²SCAN+rVV10": 0.73, "HSE06-D3(BJ)": 0.45, "rev-vdW-DF2": 0.3, "RPBE": -0.23, "ωB97M-V": 0.83}]}]}